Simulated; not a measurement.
{"series": "Ideal strengths of fluorite-type BaF2", "what_changes": "the load", "about": "These values are gathered from the members' own records, and the series may have further members that aren't given here. A pair of members is compared in the methods that have both. The methods disagree on it if two put it in opposite orders, each by more than any stated margin, and it's otherwise too close to tell if one is within that margin. Signs are counted likewise. A percentage is null where the mean size is within the margin. Agreement between methods doesn't show that they're right.", "quantities": [{"quantity": "the peak stress, in GPa", "methods_and_checks": [{"for": ["tension along [1 0 0]", "tension along [1 1 0]", "tension along [1 1 1]"], "about": "The ideal strength is the first peak of the true stress against the engineering strain, along a path that keeps the cell's periodicity and the symmetry that the load leaves. It is an upper bound for a crystal with no defects, and real ones usually fail far below it. Each functional followed its own path in VASP 6.6.1 (a patched build), but any value of HSE06's is an estimate from a single point. On the cases calculated so far, the main method missed its check against published measurements, most of them taken from abstracts or at second hand: the limit in tension should be at least the strength of the best whiskers, nanowires and sheets, and was 2.4 times that at the median of 31 axes. But it was over 10% below in 5, mostly fcc metals along [1 1 0], whose measurements are themselves doubtful. Over all, the order was right in 84% of the pairs whose measurements differ by over 30%."}, {"for": ["shear on (0 0 1) along [1 0 0]", "shear on (0 0 1) along [1 1 0]", "shear on (1 1 1) along [1 1 -2]"], "about": "The ideal strength is the first peak of the true stress against the engineering strain, along a path that keeps the cell's periodicity and the symmetry that the load leaves. It is an upper bound for a crystal with no defects, and real ones usually fail far below it. Each functional followed its own path in VASP 6.6.1 (a patched build), but any value of HSE06's is an estimate from a single point. On the cases calculated so far, the main method missed its check against published measurements, most of them taken from abstracts or at second hand: a crystal's lowest limit in shear differed from the stress at an indenter's first pop-in by 38% (1.9 GPa) at the median of 22 crystals, and was the higher in 12, and the order was right in 83% of the pairs whose measurements differ by over 30%."}], "members": [{"member": "tension along [1 0 0]", "note": "In r²SCAN the path becomes unstable at about 17.3% strain and 12.8 GPa, which is 43% of its highest stress, by a soft phonon at q = (1, 0, 0). Beyond that the crystal would leave this path. It may fail there, or turn into a less symmetric form that carries more, which wasn't followed.", "r2SCAN": 29.7, "PBEsol": 29.4, "RPBE": 22.0, "HSE06": 28.8}, {"member": "tension along [1 1 0]", "note": "In r²SCAN the path becomes unstable at about 15.3% strain and 7.94 GPa, which is 86% of its highest stress, by a soft phonon at q = (1, 0, 0). Beyond that the crystal would leave this path. It may fail there, or turn into a less symmetric form that carries more, which wasn't followed.", "r2SCAN": 9.27, "PBEsol": 8.75, "RPBE": 5.59, "HSE06": 8.19}, {"member": "tension along [1 1 1]", "r2SCAN": 6.16, "PBEsol": 5.62, "RPBE": 3.25, "HSE06": 5.14}, {"member": "shear on (0 0 1) along [1 0 0]", "note": "In r²SCAN the path becomes unstable at about 29.3% strain and 7.05 GPa, which is 89% of its highest stress, by a soft phonon at q = (0, 0, 1). Beyond that the crystal would leave this path. It may fail there, or turn into a less symmetric form that carries more, which wasn't followed.", "r2SCAN": 7.91, "PBEsol": 7.79, "RPBE": 5.1, "HSE06": 8.32}, {"member": "shear on (0 0 1) along [1 1 0]", "note": "In r²SCAN the path becomes unstable at about 23.3% strain and 4.83 GPa, which is 95% of its highest stress, by a soft phonon at q = (0, 0, 1). Beyond that the crystal would leave this path. It may fail there, or turn into a less symmetric form that carries more, which wasn't followed.", "r2SCAN": 5.08, "PBEsol": 4.93, "RPBE": 3.11, "HSE06": 5.03}, {"member": "shear on (1 1 1) along [1 1 -2]", "note": "In r²SCAN the path becomes unstable at about 27.2% strain and 7.07 GPa, which is 79% of its highest stress, by a soft phonon at q = (1, 0, 0). Beyond that the crystal would leave this path. It may fail there, or turn into a less symmetric form that carries more, which wasn't followed.", "r2SCAN": 8.98, "PBEsol": 8.42, "RPBE": 4.83, "HSE06": 8.66}], "agreement": {"margin": 0.2, "all methods": {"on_each_member's_sign": {"agree": 6, "disagree": 0}, "on_each_pair's_order": {"agree": 11, "disagree": 2, "too_close_to_tell": 2}}, "PBEsol against r2SCAN": {"on_each_member's_sign": {"agree": 6, "disagree": 0}, "on_each_pair's_order": {"agree": 15, "disagree": 0}, "mean_difference": -0.365, "mean_absolute_difference_as_percent_of_the_mean_size": 3.3, "mean_absolute_difference_in_changes_between_members_as_percent_of_their_mean_size": 2.7}, "RPBE against r2SCAN": {"on_each_member's_sign": {"agree": 6, "disagree": 0}, "on_each_pair's_order": {"agree": 13, "disagree": 1, "too_close_to_tell": 1}, "mean_difference": -3.87, "mean_absolute_difference_as_percent_of_the_mean_size": 34.6, "mean_absolute_difference_in_changes_between_members_as_percent_of_their_mean_size": 25.0}, "HSE06 against r2SCAN": {"on_each_member's_sign": {"agree": 6, "disagree": 0}, "on_each_pair's_order": {"agree": 12, "disagree": 1, "too_close_to_tell": 2}, "mean_difference": -0.493, "mean_absolute_difference_as_percent_of_the_mean_size": 5.6, "mean_absolute_difference_in_changes_between_members_as_percent_of_their_mean_size": 8.2}}}, {"quantity": "the strain at the peak, in per cent", "methods_and_checks": [{"for": ["tension along [1 0 0]", "tension along [1 1 0]", "tension along [1 1 1]"], "about": "The ideal strength is the first peak of the true stress against the engineering strain, along a path that keeps the cell's periodicity and the symmetry that the load leaves. It is an upper bound for a crystal with no defects, and real ones usually fail far below it. Each functional followed its own path in VASP 6.6.1 (a patched build), but any value of HSE06's is an estimate from a single point. On the cases calculated so far, the main method missed its check against published measurements, most of them taken from abstracts or at second hand: the limit in tension should be at least the strength of the best whiskers, nanowires and sheets, and was 2.4 times that at the median of 31 axes. But it was over 10% below in 5, mostly fcc metals along [1 1 0], whose measurements are themselves doubtful. Over all, the order was right in 84% of the pairs whose measurements differ by over 30%."}, {"for": ["shear on (0 0 1) along [1 0 0]", "shear on (0 0 1) along [1 1 0]", "shear on (1 1 1) along [1 1 -2]"], "about": "The ideal strength is the first peak of the true stress against the engineering strain, along a path that keeps the cell's periodicity and the symmetry that the load leaves. It is an upper bound for a crystal with no defects, and real ones usually fail far below it. Each functional followed its own path in VASP 6.6.1 (a patched build), but any value of HSE06's is an estimate from a single point. On the cases calculated so far, the main method missed its check against published measurements, most of them taken from abstracts or at second hand: a crystal's lowest limit in shear differed from the stress at an indenter's first pop-in by 38% (1.9 GPa) at the median of 22 crystals, and was the higher in 12, and the order was right in 83% of the pairs whose measurements differ by over 30%."}], "members": [{"member": "tension along [1 0 0]", "note": "In r²SCAN the path becomes unstable at about 17.3% strain and 12.8 GPa, which is 43% of its highest stress, by a soft phonon at q = (1, 0, 0). Beyond that the crystal would leave this path. It may fail there, or turn into a less symmetric form that carries more, which wasn't followed.", "r2SCAN": 50.0, "PBEsol": 50.0, "RPBE": 47.5}, {"member": "tension along [1 1 0]", "note": "In r²SCAN the path becomes unstable at about 15.3% strain and 7.94 GPa, which is 86% of its highest stress, by a soft phonon at q = (1, 0, 0). Beyond that the crystal would leave this path. It may fail there, or turn into a less symmetric form that carries more, which wasn't followed.", "r2SCAN": 25.0, "PBEsol": 25.0, "RPBE": 22.5}, {"member": "tension along [1 1 1]", "r2SCAN": 15.0, "PBEsol": 15.0, "RPBE": 12.5}, {"member": "shear on (0 0 1) along [1 0 0]", "note": "In r²SCAN the path becomes unstable at about 29.3% strain and 7.05 GPa, which is 89% of its highest stress, by a soft phonon at q = (0, 0, 1). Beyond that the crystal would leave this path. It may fail there, or turn into a less symmetric form that carries more, which wasn't followed.", "r2SCAN": 38.5, "PBEsol": 38.5, "RPBE": 38.5}, {"member": "shear on (0 0 1) along [1 1 0]", "note": "In r²SCAN the path becomes unstable at about 23.3% strain and 4.83 GPa, which is 95% of its highest stress, by a soft phonon at q = (0, 0, 1). Beyond that the crystal would leave this path. It may fail there, or turn into a less symmetric form that carries more, which wasn't followed.", "r2SCAN": 28.0, "PBEsol": 28.0, "RPBE": 24.5}, {"member": "shear on (1 1 1) along [1 1 -2]", "note": "In r²SCAN the path becomes unstable at about 27.2% strain and 7.07 GPa, which is 79% of its highest stress, by a soft phonon at q = (1, 0, 0). Beyond that the crystal would leave this path. It may fail there, or turn into a less symmetric form that carries more, which wasn't followed.", "r2SCAN": 35.0, "PBEsol": 35.0, "RPBE": 26.7}], "agreement": {"margin": 2.0, "all methods": {"on_each_member's_sign": {"agree": 6, "disagree": 0}, "on_each_pair's_order": {"agree": 14, "disagree": 0, "too_close_to_tell": 1}}, "PBEsol against r2SCAN": {"on_each_member's_sign": {"agree": 6, "disagree": 0}, "on_each_pair's_order": {"agree": 15, "disagree": 0}, "mean_difference": 0.0, "mean_absolute_difference_as_percent_of_the_mean_size": 0.0, "mean_absolute_difference_in_changes_between_members_as_percent_of_their_mean_size": 0.0}, "RPBE against r2SCAN": {"on_each_member's_sign": {"agree": 6, "disagree": 0}, "on_each_pair's_order": {"agree": 14, "disagree": 0, "too_close_to_tell": 1}, "mean_difference": -3.22, "mean_absolute_difference_as_percent_of_the_mean_size": 10.1, "mean_absolute_difference_in_changes_between_members_as_percent_of_their_mean_size": 20.0}}}]}